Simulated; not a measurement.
{"formula": "Ag4P3Se4", "space_group": "P-1", "property": "orbital make-up of the electronic states", "method": {"name": "r²SCAN, with Löwdin's projections of the states", "program": "our DFT code", "known_error": "In our tests on 61 crystals, our DFT code and VASP agreed within 0.05 eV on a centre and 1 point on a share nine times in ten, but another choice of orbitals often changes a share by 10 to 60% of itself, and typically moves a centre by 0.1 eV, or by 0.3 for an early metal's d and 0.7 for a metal's p."}, "notes": ["Our DFT code projects the states on free atoms' orbitals, made orthogonal by Löwdin's method, and our own script averages over energy, so counts and shares are approximate.", "A shell's centre is the mean energy of the middle 80% of its filled states, over all its element's atoms, and its marks are the means around their 10% and 90% points. Its count includes its share of the bonds, so a formally empty shell has one too.", "Energies are from the valence-band top, and states are counted down to −12 eV, or −17 for P 3p and Se 4p. A shell may have gaps between its marks, so its centre is a mean and needn't be a level. Weight in a distant band can pull a mark far out, and the centre too.", "The shares of the highest filled and the lowest empty state are means over any states that are degenerate with them. Those within 0.3 eV can differ, since a flatter band nearby can outweigh that state.", "These states are calculated without spin–orbit coupling, which would split Se 4p.", "The remaining notes are on the crystal's structure and ground state.", "r²SCAN puts Cu's and Ag's filled d levels too high, so such a compound's gap is typically 0.6 to 1.1 eV too narrow, and can close."], "caution": "Some of these results are doubtful; see the notes after them.", "structure": {"cell": {"a": 6.623, "b": 7.44, "c": 11.425, "alpha": 74.45, "beta": 75.94, "gamma": 76.26}, "sites": [["Ag", "2i", 0.0812, 0.3862, 0.2249], ["Ag", "2i", 0.2803, 0.7485, 0.7963], ["Ag", "2i", 0.3528, 0.4261, 0.3858], ["Ag", "2i", 0.3617, 0.0083, 0.227], ["P", "2i", 0.1612, 0.9345, 0.4549], ["P", "2i", 0.346, 0.1028, 0.5108], ["P", "2i", 0.4274, 0.468, 0.9301], ["Se", "2i", 0.2073, 0.6371, 0.5733], ["Se", "2i", 0.2306, 0.2453, 0.0305], ["Se", "2i", 0.2518, 0.1031, 0.7121], ["Se", "2i", 0.2825, 0.6789, 0.1827]], "relaxed_in": "r²SCAN", "starting_structure": "a guess, made by putting other elements into another crystal's structure, and relaxing or resizing it with learned potentials"}, "values": {"filled_shells": {"Ag 4d": {"electrons_per_atom": 9.8, "centre_eV": -3.82, "lower_mark_eV": -4.9, "upper_mark_eV": -2.3}, "P 3p": {"electrons_per_atom": 3.3, "centre_eV": null, "lower_mark_eV": null, "upper_mark_eV": -1.3}, "Se 4p": {"electrons_per_atom": 4.5, "centre_eV": -2.89, "lower_mark_eV": -6.0, "upper_mark_eV": -0.7}}, "shares_within_0.3_eV_of_the_valence_band_top_percent": {"Se 4p": 58, "Ag 4d": 20, "P 3p": 13, "the rest": 10}, "shares_within_0.3_eV_of_the_conduction_band_bottom_percent": {"P 3p": 36, "Se 4p": 17, "Ag 4d": 3, "the rest": 43}, "shares_of_the_highest_filled_state_percent": {"Se 4p": 60, "P 3p": 15, "Ag 4d": 14, "the rest": 11}, "shares_of_the_lowest_empty_state_percent": {"P 3p": 27, "Se 4p": 19, "Ag 4d": 3, "the rest": 51}}, "ground_state": {"method": "r²SCAN", "program": "our DFT code", "energy_above_hull_meV_per_atom": 0, "magnetic_order": "none"}, "notes_on_the_results": {"notes": ["Part of P 3p lies far down, among the s bands, which pull its lower mark down to −11.3 eV, and can pull its centre too, which comes out at −4.92 eV, so neither is given as a value.", "The rest of the states lies in shells that aren't named, such as most elements' outer s, or in no orbital, as between the atoms. At the conduction-band bottom it is so large that the named shells are a poor description. Most metals' empty p shells aren't projected on, so their neighbours' counts and shares take in part of that weight."]}, "run_times": {"this_property": ["Our DFT code, r²SCAN single point with density of states (22 atoms, 48 k-points, 360-point k-mesh for the density of states): 85 s on 16 vCPUs (AMD EPYC)."]}}